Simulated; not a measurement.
{"property": "local vibrational modes of a defect", "host": "zinc-blende AlAs", "formula": "AlAs", "defect": "Be on a site of Al paired with a vacancy of As", "symbol": "Be_Al–v_As", "charge": "-1", "space_group_of_the_host": "F-43m", "series": ["Local modes of Be on a site of Al paired with another defect, in zinc-blende AlAs", "Local modes of Be_Al–v_As in zinc-blende AlAs, by charge", "Local modes of Be_Al–v_As(-1) across hosts"], "method": "Every value is calculated by DFT, and not measured, in the plane-wave PAW program VASP 6.6.1, and is in the meta-GGA r²SCAN unless it's under another method's name. The cell has 64 sites, on the lattice of r²SCAN in our DFT code, with a shifted 2×2×2 k-mesh, a cutoff of 500 eV and the PAW files Al, As_GW and Be. Its charge has a uniform background, and its forces no correction for that. Each run began with a rough one in PBEsol, from neutral atoms, whose mismatch in charge can set off a BRMIX warning there. The form and spin that it starts from were the lowest at this charge in HSE06, in a search of many sites, shapes and spins in our DFT code, on an earlier build, in which this charge is stable for some Fermi levels. That leaves out states whose carrier spreads into the host's bands. Such a search misses a lower form in about 4% of cases. r²SCAN relaxed that start, and moved the light atom (Be#1) by ±0.02 Å along three axes. The other force constants began as the perfect supercell's in r²SCAN, with guessed springs for new bonds. Those that a local mode needs were then calculated, by further moves along it, until at least 95% of it lay along calculated moves. That analysis is by our own code. To compare methods, r²SCAN, the screened hybrid HSE06 and the GGAs PBEsol and RPBE were each set to relax the defect in a cell of 64 sites with one k-point, and to move it there along the highest of those modes, up to three (only the highest of a degenerate set), allowing for a small change in their shape. All keep that one lattice. Each method's own would change its values. There is no dispersion term, spin–orbit coupling, temperature or zero-point expansion of the lattice.", "lab_check": "For modes of heavier atoms, r²SCAN passed a check against 45 measured lines in semiconductors, with none in an oxide. It found no mode for one. Its harmonic values of the rest were 2.0% off on average and 9% at worst, and its changes between defects in one host were 8% off, with the right sign in 269 of the 270 that were over 3%. HSE06 was about 2% off, and PBEsol and RPBE 3 to 4% too low. Over both H and heavier atoms, 45 isotope shifts were 4.6% off. Most of the measured lines were read in abstracts, reviews and tables, and no mode in a gap of the host's bands was among them.", "known_error": "No larger cell was tried in this host. In silicon, a cell of this size with this k-mesh mostly gave wavenumbers up to 3% lower than one of 216 sites, and another structure for H beside Pt or Ag. Harder PAW files at 950 eV changed 115 defects' modes by 0.5% on average and 7% at most. Moving every atom changed three defects' by at most 0.2%. A mode near a band's edge can count as local in one cell and not in another, and one can be missed if it's weakly localised, above all in a gap, or if it lies mostly on a displaced neighbour. Under 1,000 cm⁻¹ HSE06's values, which come from its forces, are now and then rough. ", "definitions": "A local mode here lies outside the perfect crystal's phonon bands (over 1% above their top, or in a gap and 2.5% clear of them), and has at least 30% of its kinetic energy on the light atoms and their neighbours. The defect's other atoms may have modes of their own, which are given apart, and only where they were calculated and lie over 2% above the bands. The point group is that of the atoms within about 3 Å of the defect, to 0.05 Å. Modes that it makes degenerate are given as one, at their mean, since the cell's shape and its k-points can split them, and can lower the point group too. Wavenumbers are harmonic unless they're called anharmonic, and are for each element's commonest isotope. Whether a mode shows in infrared absorption or Raman scattering isn't calculated. A light atom's force constants and own wavenumbers are with every other atom held, along its three principal axes, and aren't lines of a spectrum. Its quartiles are those of the wavenumbers among which its kinetic energy along that axis is shared once all atoms move. Inside the host's bands these are rough, since they rest mostly on the perfect crystal's force constants, and are no sharp lines. A small v is a vacancy.", "structure_in_r²SCAN": {"shape": "One Be lies 0.57 Å from a 4-fold site of Al, with 3 As at 2.22 Å. A 4-fold site of As is empty, 3.03 Å from the Be.", "point_group": "Cs", "atoms_Å": {"Be#1": "0.000 0.000 0.000", "As#2": "1.050 -1.654 -1.049", "As#3": "1.040 1.038 1.668", "As#4": "-1.668 1.038 -1.040", "Al#5": "-2.880 -0.880 2.864"}, "largest_force_left_eV/Å": 0.005}, "electrons_in_r²SCAN": {"net_spin_μB": 1, "least_gap_within_one_spin_at_the_k_point_eV": 0.55, "energies_of_other_net_spins_above_it_unrelaxed_with_64_sites_and_one_k_point_eV": {"3 μB": 2.15}}, "top_of_the_host's_phonon_bands_in_r²SCAN": "404 cm⁻¹, from the force constants of a perfect cell of 216 sites. Those lack the long-range field of the longest longitudinal optical waves, which may lie higher, or in a gap. Without that field a gap among the optical bands can also close, and a mode in it then isn't listed.", "local_modes": [{"r²SCAN_wavenumber_cm⁻¹": 549, "degeneracy": 1, "lies": "36% above the host's phonon bands", "shares_of_its_kinetic_energy": {"Be#1": 0.92, "As#2": 0.04}, "moves_for_a_longest_of_1": {"Be#1": "-0.39 0.81 0.43", "As#2": "0.03 -0.06 -0.03"}, "changes_of_bonds_with_those_moves": {"Be#1–As#2": 1.06, "Be#1–As#3": -0.56, "Be#1–As#4": -0.5}, "direction_of_Be#1's_move": "19° from a ⟨111⟩ direction", "by_method_with_64_sites_and_one_k_point_cm⁻¹": {"r²SCAN": 546, "HSE06": 565, "PBEsol": 560, "RPBE": 564}, "methods'_range_as_%_of_their_mean": 3.4}, {"r²SCAN_wavenumber_cm⁻¹": 546, "degeneracy": 1, "lies": "35% above the host's phonon bands", "shares_of_its_kinetic_energy": {"Be#1": 0.92, "As#4": 0.03, "As#3": 0.03}, "moves_for_a_longest_of_1": {"Be#1": "0.72 -0.03 0.69", "As#3": "-0.03 -0.02 -0.05", "As#4": "-0.05 0.02 -0.03"}, "changes_of_bonds_with_those_moves": {"Be#1–As#3": -0.91, "Be#1–As#4": 0.94}, "direction_of_Be#1's_move": "2° from a ⟨110⟩ direction", "by_method_with_64_sites_and_one_k_point_cm⁻¹": {"r²SCAN": 539, "HSE06": 547, "PBEsol": 551, "RPBE": 556}, "methods'_range_as_%_of_their_mean": 3.1}, {"r²SCAN_wavenumber_cm⁻¹": 291, "degeneracy": 1, "lies": "in the gap between the host's phonon bands, from 217 to 329 cm⁻¹", "shares_of_its_kinetic_energy": {"Be#1": 0.79}, "moves_for_a_longest_of_1": {"Be#1": "-0.57 -0.58 0.57", "Al#5": "0.04 -0.01 -0.04"}, "changes_of_bonds_with_those_moves": {"Be#1–As#2": 0.15, "Be#1–As#3": 0.15, "Be#1–As#4": 0.15}, "direction_of_Be#1's_move": "0° from a ⟨111⟩ direction", "by_method_with_64_sites_and_one_k_point_cm⁻¹": {"r²SCAN": 284, "HSE06": 289, "PBEsol": 277, "RPBE": 285}, "methods'_range_as_%_of_their_mean": 4.3}], "light_atoms_in_r²SCAN": [{"atom": "Be#1", "neighbours_Å": {"As#2": 2.222, "As#3": 2.223, "As#4": 2.223}, "principal_axes": [{"axis": "0.39 -0.81 -0.43", "force_constant_eV/Å²": 9.28, "own_wavenumber_cm⁻¹": 529, "quartiles_cm⁻¹": [550, 550, 550]}, {"axis": "0.72 -0.03 0.69", "force_constant_eV/Å²": 9.17, "own_wavenumber_cm⁻¹": 526, "quartiles_cm⁻¹": [550, 550, 550]}, {"axis": "-0.58 -0.58 0.58", "force_constant_eV/Å²": 2.82, "own_wavenumber_cm⁻¹": 292, "quartiles_cm⁻¹": [290, 290, 290]}]}], "bonds_by_method_with_64_sites_and_one_k_point_Å": {"mean from Be#1 to As#2, As#3 and As#4": {"r²SCAN": 2.224, "HSE06": 2.22, "PBEsol": 2.215, "RPBE": 2.213}}, "host_crystal": {"primitive_cell_Å": ["2.8394 -2.8394 0.0000", "-2.8394 0.0000 -2.8393", "2.8394 2.8394 0.0000"], "supercell_matrices": {"64 sites": [[-2, -4, -2], [-2, 0, 2], [-2, 0, -2]]}}, "run_times": ["r²SCAN relaxation, force constants and local modes, in VASP, in the small cell, on a 2×2×2 k-mesh (63 atoms): 1,756 s on 32 vCPUs (AMD EPYC).", "r²SCAN relaxation and displacements, in VASP, in the small cell (63 atoms): 1,044 s on 16 vCPUs (Intel Xeon).", "HSE06 relaxation and displacements, in VASP, in the small cell (63 atoms): 939 s on 32 vCPUs (Intel Xeon).", "PBEsol relaxation and displacements, in VASP, in the small cell (63 atoms): 613 s on 16 vCPUs (AMD EPYC).", "RPBE relaxation and displacements, in VASP, in the small cell (63 atoms): 318 s on 16 vCPUs (Intel Xeon).", "r²SCAN single point at another spin, in VASP, in the small cell (63 atoms): 149 s on 16 vCPUs (AMD EPYC)."]}